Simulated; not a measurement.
{"capacitor": "A film of polar (Pca2₁) Hf₀.₅Zr₀.₅O₂ (111), 6 cation planes thick, at the polar bulk's lattice, between Rh(111) electrodes, polarised upwards, with one O vacancy just under cation plane 6 (by its place in the cubic fluorite), on a site that is threefold in the bulk", "model": "It's a periodic stack at 0 K, which starts as one domain with abrupt, coherent interfaces, though the search may move their outermost anions. One slab of the electrode joins the film's top to the next image's bottom, which shorts the capacitor. The cell's area is 45.3 Å², each plane has 4 of the film's cations, and the electrodes are strained onto it. The alloy is one ordered arrangement, with the same composition in every layer, so its gap can differ from a random alloy's. Unless a change is named, the film starts stoichiometric, with each face ending in a whole plane of O, one for each outermost cation. Its polar axis is at about 55° to its normal. Polarisation is counted from the cubic fluorite's, with every O kept between its two planes of cations.", "method": "Plane-wave PAW DFT in VASP 6.6.1 at 520 eV, with 4 irreducible k-points, Gaussian smearing of 0.15 eV and no spin. For each face the learned potential PET-MAD proposed structures, from a basin-hopping search of the registry and the outermost atoms' places, at one orientation of the electrode. Where it found several low ones, they were ranked by three DFT steps each, in a film of 4 cation planes whose middle was held as in the bulk. The whole stack's atoms and its third cell vector were then relaxed in r²SCAN+rVV10, with PET-MAD proposing the steps. Every other method is a single point on that structure. In that relaxed stack PET-MAD tried 2 anions to take. After three DFT steps its best starts had -1.27 eV (where the defect left its sort of site), 0.77 eV (from the unrelaxed site), 0.00 eV and 0.01 eV (from the unrelaxed site) over the one that was relaxed in r²SCAN+rVV10, as a neutral cell. The defect repeats every 45 Å² (2.2×10¹⁴ cm⁻²), with its nearest image 7.1 Å away. A defect can trade electrons with the electrodes, and a charged one is then a sheet of charge, which can cost more than a dilute one would. The O goes to O₂ at 0 K, with no zero-point energy or correction of the molecule's binding. Where atoms took each other's sites, the defect is given where it ended. The emptied site is carried with the cation planes beside it. The bands' shifts are those of the electrostatic potential at the cations. A barrier is the distance from the Fermi level to the film's band edge, extrapolated to its outermost cations along the straight line of the electrostatic potential at its middle's atoms, whose slope is the field. In a polar (001) fluorite that line is fitted with a tail from each face, which falls to 31% a plane, so its field is the one that the middle would have without the faces' distortions. r²SCAN+rVV10's edges are those of a crystal that repeats the film's middle, on a Γ-centred mesh and without spin–orbit coupling. A layer's offset is null where it lacks a fifth or more of the bulk's anions.", "known_errors": "These energies have no measured values to be checked against. Faces of nearly the same energy can have very different barriers, and the search can miss a lower one. Between HfO₂, Hf₀.₅Zr₀.₅O₂ and ZrO₂ on one electrode, beyond the usual shift between those films, 30% of the barriers differed by over 0.25 eV (14% of their mean), and the worst by 2.5 eV, which can reverse the change on switching. So such a difference may come from the face that was found, and not from the film or electrode.", "numerical_checks": "The relaxation took 4 DFT points, and left a largest force of 0.029 eV/Å. A single point with spin ended with no moment over 0.05 µB.", "the_film's_bulk": {"lattice": "stress-free", "atoms_in_its_cell": 12, "that_cell's_r²SCAN+rVV10_edges_A": [5.245, 5.035, 5.057], "angles_deg": [90.0, 90.0, 90.0], "gaps_eV": {"r²SCAN+rVV10": 4.59, "PBEsol": 4.03, "LDA": 3.97, "RPBE": 4.14, "TASK": 5.33, "HSE06": 5.75}, "the_polar_phase's_r²SCAN+rVV10_polarisation_across_the_film_uC_per_cm2": 31.9, "its_PBEsol_optical_permittivity": 5.31}, "the_electrodes": {"crystal": "fcc Rh", "face": "Rh(111)", "r²SCAN+rVV10_bulk_a_b_c_A": [3.795, 3.795, 3.795], "principal_strains_to_fit_the_film_percent": [3.2, 0.5], "atomic_planes": 5, "atoms_in_its_first_plane": {"Rh": 7}}, "energy_to_make_it_eV": {"r²SCAN+rVV10": 4.9, "PBEsol": 4.39, "LDA": 4.76, "RPBE": 4.09, "the_methods_agree_in_sign": "yes", "PBEsol_on_a_finer_k-mesh": 4.38}, "without_the_defect": {"outcome": "It stays polar, with 105% of the bulk's polarisation across its middle.", "r²SCAN+rVV10_barriers_at_the_bottom_and_top_eV": {"for_electrons": [2.06, 2.16], "for_holes": [2.53, 2.43]}, "r²SCAN+rVV10_upward_field_MV_per_cm": 0.7}, "r²SCAN+rVV10_surroundings": {"the_emptied_site": {"height_above_the_bottom_cation_plane_A": 13.47, "its_nearest_atoms_before_A": "Hf 2.01; Zr 2.12; Hf 2.23; O 2.48; O 2.55; O 2.67; O 2.78; O 2.79", "and_after_A": "O 2.03; O 2.15; Zr 2.18; Hf 2.24; Hf 2.43; O 2.43; O 2.63; O 2.74"}, "electrons_that_the_electrode's_own_atoms_gain_at_the_bottom_and_top_by_Bader": [0.09, 0.61], "cation_planes_from_the_bottom": {"height_A": [0.0, 2.97, 5.92, 8.87, 11.82, 14.85], "cations'_offset_above_their_layer's_anions_A": [0.11, 0.15, 0.15, 0.15, 0.14, 0.44], "that_offset_in_the_bulk_A": [0.17, 0.17, 0.17, 0.17, 0.17, 0.17], "states_at_the_Fermi_level_per_eV_and_cation": [0.052, 0.0032, 0.00018, 0.00039, 0.0075, 0.094], "cations'_mean_Bader_charge_e": [2.59, 2.67, 2.67, 2.67, 2.66, 2.44], "that_offset_without_the_defect_A": [0.14, 0.18, 0.18, 0.18, 0.17, 0.23], "the_defect's_shift_of_the_bands_against_the_Fermi_level_eV": [-0.12, -0.24, -0.39, -0.49, -0.58, 0.0]}}, "r²SCAN+rVV10_structure": {"formula": "O47Hf12Zr12Rh35", "cell_A": [[-3.486, 6.227, 0.0], [-7.27, 0.0, 0.0], [1.449, -2.537, 28.873]], "only_these_atoms_are_printed": "those within 4.5 Å of the defect", "the_emptied_site_x_y_z_A": [-3.94, 2.84, 13.47], "atoms_x_y_z_A": "O -3.12 2.13 9.46; O -4.28 3.84 10.94; O -3.04 0.10 10.96; O -8.79 3.37 11.13; Hf -3.18 2.11 11.49; Zr -7.01 2.24 11.82; O -5.08 1.40 11.87; Zr -8.39 5.40 11.95; Hf -4.86 5.49 12.04; O -6.61 4.25 12.44; O -1.58 1.38 12.66; O -2.95 5.18 12.83; O -7.75 6.04 13.84; O -6.67 2.11 13.91; O -5.09 5.55 14.14; O -8.67 3.56 14.29; Hf -6.82 4.33 14.70; Zr -1.18 1.35 14.82; Zr -3.22 4.30 14.92; Hf -5.06 1.29 14.97; O -3.11 1.94 15.08; O -5.06 3.37 15.23; O -6.71 0.09 15.41; Rh -3.20 1.58 17.30; Rh -5.27 3.36 17.35; Rh -2.61 4.23 17.47"}, "run_times": ["r²SCAN+rVV10 relaxation of the film's bulk crystal in VASP (12 atoms): 830 s on 32 vCPUs (AMD EPYC).", "r²SCAN+rVV10, PBEsol, LDA, RPBE, TASK band edges of the film's bulk crystal in VASP (12 atoms): 117 s on 32 vCPUs (AMD EPYC).", "HSE06 band edges of the film's bulk crystal in VASP (12 atoms): 3,415 s on 32 vCPUs (AMD EPYC).", "r²SCAN+rVV10 Berry phases and PBEsol optical permittivity of the film's bulk crystal in VASP (12 atoms): 938 s on 32 vCPUs (AMD EPYC).", "r²SCAN+rVV10 relaxation of an electrode's bulk crystal in VASP (4 atoms): 387 s on 16 vCPUs (AMD EPYC).", "r²SCAN+rVV10 relaxation and single points of a molecule in VASP (2 atoms): 313 s on 16 vCPUs (AMD EPYC).", "search for an interface's structure with the learned potential PET-MAD, 2 runs (71 atoms): 302 to 363 s each on 32 vCPUs (AMD EPYC).", "first relaxation of a capacitor with the learned potential PET-MAD, 7 runs (83 to 107 atoms): 12 to 28 s each on 8 vCPUs (AMD EPYC, Intel Xeon).", "r²SCAN+rVV10 relaxation of a capacitor in VASP, with steps from PET-MAD, 11 runs (83 to 107 atoms): 942 to 3,827 s each on 32 vCPUs (AMD EPYC, Intel Xeon).", "search for a defect's site with the learned potential PET-MAD, 2 runs (107 atoms): 163 to 237 s each on 32 vCPUs (AMD EPYC).", "r²SCAN+rVV10 single point of a capacitor in VASP, with Bader charges by critic2, 2 runs (106 to 107 atoms): 720 to 1,005 s each on 32 vCPUs (Intel Xeon).", "PBEsol, LDA, RPBE single points of a capacitor in VASP, 2 runs (106 to 107 atoms): 1,156 to 1,217 s each on 32 vCPUs (AMD EPYC, Intel Xeon).", "PBEsol single point of a capacitor in VASP, 2 runs (106 to 107 atoms): 571 to 1,033 s each on 32 vCPUs (AMD EPYC, Intel Xeon).", "r²SCAN+rVV10 single point of a capacitor with spin in VASP, 2 runs (106 to 107 atoms): 2,299 to 2,887 s each on 32 vCPUs (AMD EPYC, Intel Xeon).", "TASK single point of a capacitor in VASP (107 atoms): 729 s on 32 vCPUs (Intel Xeon).", "r²SCAN+rVV10 band edges and Berry phase of a crystal that repeats the film's middle in VASP (12 atoms): 97 s on 32 vCPUs (AMD EPYC)."]}